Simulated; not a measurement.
{"step": "CH3NH* → CH3N* + H*", "face": "Ni₂Al₃(10-11)", "method": "r²SCAN+rVV10 single points in two plane-wave PAW programs, our DFT code and VASP 6.6.1 (at 600 eV, mostly on its GW or hard potentials, with real-space projectors and from a rough start in RPBE), on a saddle and the minima on its two sides, as rev-vdW-DF2 made them from a learned potential's path. They share the slab of 90 atoms, the k-mesh and the smearing. Both values are without spin, so that they can be compared. rev-vdW-DF2 found no moment at the saddle, though r²SCAN may have a lower, magnetic state. The minima needn't be the lowest states of the reactants and products, and a star marks what is adsorbed. This tests the programs, and says nothing of the functional's own error.", "bonded": {"before": "N to 2 Al", "top": "N to 2 Al; H to 2 Al", "after": "N to 2 Al; H to 2 Al"}, "top_above_the_minimum_before_it_eV": {"our DFT code": 1.226, "VASP": 1.215, "difference": "0.011 eV, 0.9% of their mean size"}, "top_above_the_minimum_after_it_eV": {"our DFT code": 0.663, "VASP": 0.659, "difference": "0.004 eV, 0.6% of their mean size"}, "run_times": ["r²SCAN+rVV10 single point on a slab in our DFT code, with a search for lower electronic states, 3 runs (96 atoms): 140 to 269 s each on 16 vCPUs (AMD EPYC, Intel Xeon)."]}